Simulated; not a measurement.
{"formula": "LaNiGa2Al4", "space_group": "P4/mmm", "property": "plasma frequency and Fermi velocity", "method": {"name": "r²SCAN", "program": "The DFT code and BoltzTraP2 26.3.1", "known_error": "In our tests on 28 metals, its plasma frequencies missed the measured ones by 13% in the median and were mostly too high, most of all in the magnets Fe and FeSn, at 1.7 and 2.6 times the measured."}, "notes": ["BoltzTraP2 interpolated the bands from 864 irreducible k-points. The sums over the Fermi surface are at 300 K, without spin–orbit coupling. The plasma frequency is Drude's, unscreened. All electrons are taken to have one mean free path λ, which isn't calculated. Correlations that make electrons heavier are left out."], "structure": {"cell": {"a": 4.201, "c": 8.144}, "sites": [["La", "1a", 0, 0, 0], ["Ni", "1b", 0, 0, 0.5], ["Ga", "2h", 0.5, 0.5, 0.1498], ["Al", "4i", 0, 0.5, 0.3388]], "relaxed_in": "r²SCAN", "starting_structure": "a guess, made by putting other elements into another crystal's structure, and relaxing or resizing it with learned potentials"}, "values": {"plasma_frequency_eV": 4.23, "rms_fermi_velocity_1e5_m_per_s": 8.0, "resistivity_times_mean_free_path_1e-16_ohm_m2": 23.5, "lowest_plasma_frequency_eV": 3.53, "highest_plasma_frequency_eV": 4.55, "resistivity_times_mean_free_path_along_best_axis_1e-16_ohm_m2": 21.3, "resistivity_times_mean_free_path_along_worst_axis_1e-16_ohm_m2": 29.6}, "ground_state": {"method": "r²SCAN", "program": "dft", "energy_above_hull_meV_per_atom": 0, "magnetic_order": "none"}, "notes_on_the_results": {"notes": ["The plasma frequency is 4.55 eV in the ab plane and 3.53 along c, with a root mean square of 4.23. On their own k-mesh, these sums have 0.19 states per eV and atom at the Fermi level.", "The resistivity times λ is 21.3 × 10⁻¹⁶ Ω m² in the ab plane and 29.6 along c, with a harmonic mean of 23.5."]}, "run_times": {"this_property": ["r²SCAN single point with band energies, 2 runs (8 atoms, 294 k-points): 11 s (bands at 60 k-points) and 11 s (bands at 147 k-points) on 4 vCPUs (AMD EPYC).", "r²SCAN single point with band energies, 5 runs (8 atoms, 294 k-points): from 9 s to 18 s (both of those: bands at 320 k-points) on 16 vCPUs (AMD EPYC), summing to 63 s.", "BoltzTraP2, band interpolation and Boltzmann transport, 4 runs (8 atoms, 4 bands): from 6 s (60 irreducible k-points) to 13 s (864 irreducible k-points) on 4 vCPUs (AMD EPYC), summing to 32 s.", "Together these used 20 vCPU-minutes."]}}